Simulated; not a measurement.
{"material": "F-43m GaP(110) on Pbca HfO₂(010)", "family": "junctions of semiconductors and insulators", "design": {"substrate": "HfO2 Pbca", "film": "GaP", "fit": 1}, "method": "One abrupt interface between two stoichiometric slabs in vacuum, at 0 K, with the film strained to the substrate. Indices are on the axes of each space group's standard setting. Each crystal was relaxed beforehand in r²SCAN+rVV10 in VASP. The learned potential PET-MAD ranked its faces and endings, and with D3 chose the arrangement, and but for magnetic metals and some other magnets set the film's thinning and inner displacements and each slab's far face, which DFT holds as they are. r²SCAN+rVV10 in our DFT code (PAW, 480 eV, dipole correction) relaxed up to 6 Å on each side of the interface, and the same atoms of each slab alone, for up to three pairs of endings. The values are those of the pair with the highest work of separation less the cost of its two cuts, which is the potential's less what the bare slabs gain in DFT. Band edges are those of the unstrained bulk crystals in HSE06, plus any spin–orbit shift from r²SCAN in VASP, lined up by the atoms' potentials in each slab's middle, and followed to the interface along any field there.", "check_against_measurements": {"summary": "The valence offsets were compared with published measurements on 103 pairs, whatever face was measured, and the conduction offsets on 40, many of them derived from measured gaps. They were 0.91 and 0.93 eV off (root mean square). Half of the valence offsets were within 0.38 eV, but 19 missed by over 1 eV, and the worst by 3.9 eV. Sorted afterwards, those with a face that is said to be made neutral by a partly filled plane, or with a warning of a field, did no better than predicting no change, and those with a gap of over 6 eV were about 1.2 eV off. The work and the dipole are unchecked. About a fifth of the library was added after this comparison: most of its magnets, ordered alloys and semimetals, every crystal of over 24 atoms, and those with Pr, Nd or a noble gas.", "properties": {"valence offset": {"bar": "missed, with a mean error in a change of 0.92 eV, against a bar of 0.35 and 1.76 for predicting no change", "least_change_taken_as_resolved": "0.95 eV"}, "conduction offset": {"bar": "missed, with a mean error in a change of 0.70 eV, against a bar of 0.35 and 1.42 for predicting no change", "least_change_taken_as_resolved": "0.95 eV"}}}, "known_limit": "Our DFT code often warns that a k-mesh, which is shifted off Γ, lacks the crystal's symmetry. For 107 bulk crystals with that warning, the HSE06 gaps were within 0.1 eV of VASP's. Its effect on the slabs is untested.", "warnings": ["Nothing tests how far the two crystals would react in time, or whether this interface could be grown. Other faces, endings or oxygen contents can give very different values."], "substrate": {"formula": "HfO2", "space_group": "Pbca", "lattice_lengths_A": [5.037, 9.968, 5.214], "face": "(010)", "cells_in_the_ending": 1, "outer_planes_before_relaxing": "O₂, Hf₂ at 0.9 Å, O₂ at 1.8 Å, O₂ at 2.3 Å", "on_the_relaxed_bare_face": "each element's outermost atom lies at a depth of 0.0 Å for O and 1.0 Å for Hf", "hse06_gap_eV": 6.01, "r2scan_rvv10_gap_without_spin_orbit_coupling_eV": 4.88, "spin_orbit_coupling_included": true, "bare_ionisation_energy_eV": 8.65, "bare_electron_affinity_eV": 2.64}, "film": {"formula": "GaP", "space_group": "F-43m", "lattice_lengths_A": [5.434, 5.434, 5.434], "face": "(110)", "cells_in_the_ending": 1, "outer_planes_before_relaxing": "GaP, GaP at 1.9 Å", "on_the_relaxed_bare_face": "each element's outermost atom lies at a depth of 0.0 Å for P and 0.6 Å for Ga", "note": "The lattice lengths are the unstrained crystal's, and the bare levels the strained film's.", "hse06_gap_eV": 2.21, "r2scan_rvv10_gap_without_spin_orbit_coupling_eV": 1.79, "spin_orbit_coupling_included": true, "bare_ionisation_energy_eV": 5.66, "bare_electron_affinity_eV": 3.45}, "fit": "4 cells of GaP(110) on 3 of HfO₂(010), with [001] along [001], in 78.8 Å² and 224 atoms; the film is strained by −1.7% and −4.1% in the plane and +2.1% along its normal", "values": {"valence_offset_eV": 3.49, "conduction_offset_eV": -0.31, "work_of_separation_J_per_m2": 1.52, "shortest_distance_across_A": 1.92, "interface_dipole_eV": 0.5, "alignment": "straddling (type I), with the lower conduction edge in GaP and the higher valence edge in GaP"}, "standard_errors": {}, "definitions": {"valence_offset_eV": "The film's valence edge less the substrate's.", "conduction_offset_eV": "The film's conduction edge less the substrate's.", "work_of_separation_J_per_m2": "The energy to part the interface into two relaxed slabs, with the film still strained.", "shortest_distance_across_A": "The shortest distance between an atom of the substrate and one of the film.", "interface_dipole_eV": "How far joining raises the film's levels against the substrate's, from where a common vacuum level puts them."}, "search": ["the learned potential PET-MAD, with D3's dispersion, relaxed 32 placings, and has a work of separation of 1.50 J/m² for this one", "HfO₂ ends, before relaxing and in one cell of its face, in O₂, Hf₂ at 0.9 Å, O₂ at 1.8 Å, O₂ at 2.3 Å", "GaP ends, before relaxing and in one cell of its face, in GaP, GaP at 1.9 Å"], "other_endings": [], "bonding": "shortest distance across 1.92 Å (Ga–O, the film's atom first); contacts within 1.17 times their covalent radii and 0.7 Å of both atoms' shortest: Ga–O 5.1 per nm² at 1.92–1.95 Å, P–Hf 7.6 per nm² at 2.75–3.13 Å", "structure": {"cell_A": [[0.0, 5.214, 0.0], [-15.111, 0.0, 0.0], [0.0, 0.0, 51.84]], "symbols": "O O Hf Hf O O O O Hf Hf O O O O Hf Hf O O O O Hf Hf O O O O Hf Hf O O O O Hf Hf O O O O Hf Hf O O O O Hf Hf O O O O Hf Hf O O O O Hf Hf O O O O Hf Hf O O O O Hf Hf O O O O Hf Hf O O O O Hf Hf O O O O Hf Hf O O O O Hf Hf O O O O Hf Hf O O O O Hf Hf O O O O Hf Hf O O O O Hf Hf O O O O Hf Hf O O O O Hf Hf O O O O Hf Hf O O O O Hf Hf O O Ga P Ga P Ga P Ga P Ga P Ga P Ga P Ga P Ga P Ga P Ga P Ga P Ga P Ga P Ga P Ga P Ga P Ga P Ga P Ga P Ga P Ga P Ga P Ga P Ga P Ga P Ga P Ga P Ga P Ga P Ga P Ga P Ga P Ga P Ga P Ga P Ga P Ga P Ga P Ga P", "substrate_atoms": 144, "positions_from_the_learned_potential_A": [[-5.5, 4.41, 6.6], [-8.02, 3.42, 6.6], [-6.38, 2.94, 7.61], [-8.9, 4.88, 7.61], [-7.59, 1.2, 8.41], [-10.11, 1.41, 8.41], [-7.52, 3.92, 9.03], [-5.0, 3.9, 9.03], [-8.8, 2.38, 9.86], [-6.28, 0.23, 9.86], [-9.44, 0.66, 10.8], [-6.92, 1.95, 10.81], [-6.9, 4.57, 11.62], [-9.42, 3.25, 11.62], [-6.27, 2.79, 12.56], [-8.79, 5.03, 12.56], [-5.05, 1.24, 13.48], [-7.57, 1.36, 13.48], [-10.06, 3.97, 13.94], [-7.54, 3.85, 13.94], [-8.84, 2.42, 14.86], [-6.33, 0.18, 14.86], [-8.22, 0.64, 15.79], [-5.7, 1.96, 15.79], [-5.7, 4.57, 16.61], [-8.22, 3.25, 16.61], [-6.33, 2.79, 17.55], [-8.84, 5.03, 17.55], [-7.54, 1.24, 18.46], [-10.06, 1.36, 18.46], [-7.57, 3.97, 18.93], [-5.05, 3.85, 18.93], [-8.79, 2.42, 19.84], [-6.27, 0.18, 19.84], [-9.43, 0.65, 20.78], [-6.93, 1.94, 20.84], [-6.9, 4.55, 21.61], [-9.45, 3.28, 21.57], [-6.27, 2.8, 22.57], [-8.75, 5.02, 22.49], [-5.03, 1.32, 23.52], [-7.54, 1.32, 23.51], [-10.02, 3.99, 23.88], [-7.52, 3.87, 23.99], [-8.87, 2.38, 24.87], [-6.31, 0.22, 24.86], [-7.71, 1.18, 26.01], [-5.01, 1.26, 26.04], [-0.46, 4.41, 6.6], [-2.98, 3.42, 6.6], [-1.35, 2.94, 7.61], [-3.86, 4.88, 7.61], [-2.55, 1.2, 8.41], [-5.07, 1.41, 8.41], [-2.48, 3.92, 9.03], [-15.07, 3.9, 9.03], [-3.77, 2.38, 9.86], [-1.25, 0.23, 9.86], [-4.4, 0.66, 10.8], [-1.88, 1.95, 10.81], [-1.86, 4.57, 11.62], [-4.38, 3.25, 11.62], [-1.23, 2.79, 12.56], [-3.75, 5.03, 12.56], [-0.01, 1.24, 13.48], [-2.53, 1.36, 13.48], [-5.02, 3.97, 13.94], [-2.51, 3.85, 13.94], [-3.81, 2.42, 14.86], [-1.29, 0.18, 14.86], [-3.18, 0.64, 15.79], [-0.66, 1.96, 15.79], [-0.66, 4.57, 16.61], [-3.18, 3.25, 16.61], [-1.29, 2.79, 17.55], [-3.81, 5.03, 17.55], [-2.51, 1.24, 18.46], [-5.02, 1.36, 18.46], [-2.53, 3.97, 18.93], [-0.01, 3.85, 18.93], [-3.75, 2.42, 19.84], [-1.23, 0.18, 19.84], [-4.41, 0.66, 20.81], [-1.87, 1.96, 20.79], [-1.88, 4.56, 21.6], [-4.42, 3.26, 21.6], [-1.21, 2.81, 22.51], [-3.78, 5.01, 22.52], [-15.1, 1.29, 23.51], [-2.53, 1.33, 23.37], [-5.01, 3.99, 24.0], [-2.5, 3.84, 23.9], [-3.73, 2.37, 24.89], [-1.33, 0.22, 24.7], [-2.51, 1.28, 25.87], [-0.06, 1.08, 26.04], [-10.54, 4.41, 6.6], [-13.05, 3.42, 6.6], [-11.42, 2.94, 7.61], [-13.94, 4.88, 7.61], [-12.63, 1.2, 8.41], [-0.03, 1.41, 8.41], [-12.55, 3.92, 9.03], [-10.04, 3.9, 9.03], [-13.84, 2.38, 9.86], [-11.32, 0.23, 9.86], [-14.48, 0.66, 10.8], [-11.96, 1.95, 10.81], [-11.94, 4.57, 11.62], [-14.46, 3.25, 11.62], [-11.3, 2.79, 12.56], [-13.82, 5.03, 12.56], [-10.09, 1.24, 13.48], [-12.6, 1.36, 13.48], [-15.1, 3.97, 13.94], [-12.58, 3.85, 13.94], [-13.88, 2.42, 14.86], [-11.36, 0.18, 14.86], [-13.25, 0.64, 15.79], [-10.74, 1.96, 15.79], [-10.74, 4.57, 16.61], [-13.25, 3.25, 16.61], [-11.36, 2.79, 17.55], [-13.88, 5.03, 17.55], [-12.58, 1.24, 18.46], [-15.1, 1.36, 18.46], [-12.6, 3.97, 18.93], [-10.09, 3.85, 18.93], [-13.82, 2.42, 19.84], [-11.3, 0.18, 19.84], [-14.48, 0.66, 20.85], [-11.96, 1.95, 20.82], [-11.97, 4.56, 21.63], [-14.47, 3.27, 21.61], [-11.32, 2.81, 22.53], [-13.82, 4.98, 22.58], [-10.03, 1.32, 23.37], [-12.58, 1.29, 23.51], [-15.08, 3.91, 24.03], [-12.56, 3.78, 24.05], [-13.85, 2.26, 25.01], [-11.25, 0.23, 24.73], [-12.65, 0.99, 26.02], [-10.24, 1.47, 25.86], [-13.9, 2.41, 44.62], [-12.01, 1.27, 45.24], [-12.0, 0.19, 43.13], [-13.89, 4.06, 43.01], [-13.89, 2.77, 41.06], [-12.0, 1.43, 41.1], [-12.0, 0.19, 39.13], [-13.89, 4.07, 39.13], [-13.89, 2.79, 37.17], [-12.0, 1.46, 37.17], [-12.0, 0.19, 35.2], [-13.89, 4.07, 35.2], [-13.89, 2.79, 33.24], [-12.0, 1.46, 33.24], [-11.97, 0.15, 31.32], [-13.89, 4.06, 31.3], [-13.9, 2.7, 29.39], [-11.98, 1.44, 29.41], [-12.15, 0.03, 27.61], [-13.89, 3.76, 27.37], [-2.56, 2.41, 44.62], [-0.67, 1.27, 45.24], [-0.67, 0.19, 43.13], [-2.56, 4.06, 43.01], [-2.56, 2.77, 41.06], [-0.67, 1.43, 41.1], [-0.67, 0.19, 39.13], [-2.56, 4.07, 39.13], [-2.56, 2.79, 37.17], [-0.67, 1.46, 37.17], [-0.67, 0.19, 35.2], [-2.56, 4.07, 35.2], [-2.56, 2.79, 33.24], [-0.67, 1.46, 33.24], [-0.7, 0.14, 31.33], [-2.57, 4.02, 31.25], [-2.55, 2.8, 29.18], [-0.7, 1.42, 29.41], [-0.53, 0.03, 27.59], [-2.59, 4.04, 27.2], [-6.34, 2.41, 44.62], [-4.45, 1.27, 45.24], [-4.45, 0.19, 43.13], [-6.34, 4.06, 43.01], [-6.34, 2.77, 41.06], [-4.45, 1.43, 41.1], [-4.45, 0.19, 39.13], [-6.34, 4.07, 39.13], [-6.34, 2.79, 37.17], [-4.45, 1.46, 37.17], [-4.45, 0.19, 35.2], [-6.34, 4.07, 35.2], [-6.34, 2.79, 33.24], [-4.45, 1.46, 33.24], [-4.43, 0.18, 31.29], [-6.34, 4.08, 31.28], [-6.33, 2.82, 29.27], [-4.45, 1.5, 29.4], [-4.49, 0.15, 27.53], [-6.34, 3.96, 27.27], [-10.12, 2.41, 44.62], [-8.23, 1.27, 45.24], [-8.23, 0.19, 43.13], [-10.12, 4.06, 43.01], [-10.11, 2.77, 41.06], [-8.23, 1.43, 41.1], [-8.23, 0.19, 39.13], [-10.11, 4.07, 39.13], [-10.11, 2.79, 37.17], [-8.23, 1.46, 37.17], [-8.23, 0.19, 35.2], [-10.11, 4.07, 35.2], [-10.11, 2.79, 33.24], [-8.23, 1.46, 33.24], [-8.24, 0.19, 31.29], [-10.11, 4.03, 31.25], [-10.13, 2.83, 29.16], [-8.23, 1.53, 29.4], [-8.17, 0.16, 27.56], [-10.08, 4.1, 27.2]], "relaxed_positions_A": [[-5.5, 4.41, 6.6], [-8.02, 3.42, 6.6], [-6.38, 2.94, 7.61], [-8.9, 4.88, 7.61], [-7.59, 1.2, 8.41], [-10.11, 1.41, 8.41], [-7.52, 3.92, 9.03], [-5.0, 3.9, 9.03], [-8.8, 2.38, 9.86], [-6.28, 0.23, 9.86], [-9.44, 0.66, 10.8], [-6.92, 1.95, 10.81], [-6.9, 4.57, 11.62], [-9.42, 3.25, 11.62], [-6.27, 2.79, 12.56], [-8.79, 5.03, 12.56], [-5.05, 1.24, 13.48], [-7.57, 1.36, 13.48], [-10.06, 3.97, 13.94], [-7.54, 3.85, 13.94], [-8.84, 2.42, 14.86], [-6.33, 0.18, 14.86], [-8.22, 0.64, 15.79], [-5.7, 1.96, 15.79], [-5.7, 4.57, 16.61], [-8.22, 3.25, 16.61], [-6.33, 2.79, 17.55], [-8.84, 5.03, 17.55], [-7.54, 1.24, 18.46], [-10.06, 1.36, 18.46], [-7.57, 3.97, 18.93], [-5.05, 3.85, 18.93], [-8.79, 2.42, 19.84], [-6.27, 0.18, 19.84], [-9.41, 0.64, 20.76], [-6.91, 1.95, 20.81], [-6.88, 4.57, 21.6], [-9.42, 3.28, 21.56], [-6.27, 2.8, 22.57], [-8.75, 5.03, 22.5], [-5.04, 1.32, 23.49], [-7.54, 1.34, 23.48], [-10.04, 3.98, 23.86], [-7.54, 3.88, 23.96], [-8.87, 2.4, 24.9], [-6.31, 0.24, 24.84], [-7.72, 1.16, 25.99], [-5.02, 1.25, 26.03], [-0.46, 4.41, 6.6], [-2.98, 3.42, 6.6], [-1.35, 2.94, 7.61], [-3.86, 4.88, 7.61], [-2.55, 1.2, 8.41], [-5.07, 1.41, 8.41], [-2.48, 3.92, 9.03], [-15.07, 3.9, 9.03], [-3.77, 2.38, 9.86], [-1.25, 0.23, 9.86], [-4.4, 0.66, 10.8], [-1.88, 1.95, 10.81], [-1.86, 4.57, 11.62], [-4.38, 3.25, 11.62], [-1.23, 2.79, 12.56], [-3.75, 5.03, 12.56], [-0.01, 1.24, 13.48], [-2.53, 1.36, 13.48], [-5.02, 3.97, 13.94], [-2.51, 3.85, 13.94], [-3.81, 2.42, 14.86], [-1.29, 0.18, 14.86], [-3.18, 0.64, 15.79], [-0.66, 1.96, 15.79], [-0.66, 4.57, 16.61], [-3.18, 3.25, 16.61], [-1.29, 2.79, 17.55], [-3.81, 5.03, 17.55], [-2.51, 1.24, 18.46], [-5.02, 1.36, 18.46], [-2.53, 3.97, 18.93], [-0.01, 3.85, 18.93], [-3.75, 2.42, 19.84], [-1.23, 0.18, 19.84], [-4.39, 0.65, 20.78], [-1.85, 1.97, 20.76], [-1.87, 4.57, 21.59], [-4.4, 3.26, 21.59], [-1.22, 2.8, 22.51], [-3.79, 5.01, 22.52], [-15.1, 1.28, 23.47], [-2.54, 1.33, 23.34], [-5.02, 4.0, 23.96], [-2.52, 3.84, 23.87], [-3.73, 2.38, 24.92], [-1.34, 0.22, 24.68], [-2.52, 1.26, 25.84], [-0.07, 1.08, 26.01], [-10.54, 4.41, 6.6], [-13.05, 3.42, 6.6], [-11.42, 2.94, 7.61], [-13.94, 4.88, 7.61], [-12.63, 1.2, 8.41], [-0.03, 1.41, 8.41], [-12.55, 3.92, 9.03], [-10.04, 3.9, 9.03], [-13.84, 2.38, 9.86], [-11.32, 0.23, 9.86], [-14.48, 0.66, 10.8], [-11.96, 1.95, 10.81], [-11.94, 4.57, 11.62], [-14.46, 3.25, 11.62], [-11.3, 2.79, 12.56], [-13.82, 5.03, 12.56], [-10.09, 1.24, 13.48], [-12.6, 1.36, 13.48], [-15.1, 3.97, 13.94], [-12.58, 3.85, 13.94], [-13.88, 2.42, 14.86], [-11.36, 0.18, 14.86], [-13.25, 0.64, 15.79], [-10.74, 1.96, 15.79], [-10.74, 4.57, 16.61], [-13.25, 3.25, 16.61], [-11.36, 2.79, 17.55], [-13.88, 5.03, 17.55], [-12.58, 1.24, 18.46], [-15.1, 1.36, 18.46], [-12.6, 3.97, 18.93], [-10.09, 3.85, 18.93], [-13.82, 2.42, 19.84], [-11.3, 0.18, 19.84], [-14.45, 0.65, 20.81], [-11.94, 1.96, 20.78], [-11.96, 4.57, 21.61], [-14.46, 3.26, 21.59], [-11.32, 2.8, 22.53], [-13.82, 4.98, 22.58], [-10.03, 1.32, 23.35], [-12.58, 1.29, 23.47], [-15.09, 3.91, 23.99], [-12.57, 3.78, 24.0], [-13.86, 2.25, 25.01], [-11.26, 0.23, 24.71], [-12.66, 0.99, 25.99], [-10.25, 1.45, 25.84], [-13.9, 2.38, 44.62], [-12.02, 1.24, 45.24], [-12.01, 0.16, 43.13], [-13.9, 4.03, 43.01], [-13.9, 2.74, 41.05], [-12.01, 1.4, 41.1], [-12.01, 0.15, 39.12], [-13.9, 4.03, 39.12], [-13.9, 2.76, 37.16], [-12.01, 1.43, 37.16], [-12.01, 0.15, 35.2], [-13.9, 4.03, 35.2], [-13.9, 2.76, 33.24], [-12.01, 1.43, 33.24], [-11.98, 0.12, 31.32], [-13.9, 4.02, 31.27], [-13.91, 2.66, 29.36], [-11.98, 1.4, 29.38], [-12.14, -0.0, 27.57], [-13.9, 3.74, 27.32], [-2.57, 2.38, 44.62], [-0.68, 1.24, 45.24], [-0.68, 0.16, 43.13], [-2.57, 4.03, 43.01], [-2.57, 2.74, 41.05], [-0.68, 1.4, 41.1], [-0.68, 0.15, 39.12], [-2.57, 4.03, 39.12], [-2.57, 2.76, 37.16], [-0.68, 1.43, 37.16], [-0.68, 0.15, 35.2], [-2.57, 4.03, 35.2], [-2.57, 2.76, 33.24], [-0.68, 1.43, 33.24], [-0.71, 0.11, 31.33], [-2.57, 3.99, 31.23], [-2.56, 2.78, 29.18], [-0.71, 1.38, 29.38], [-0.56, 0.0, 27.55], [-2.63, 4.01, 27.15], [-6.35, 2.38, 44.62], [-4.46, 1.24, 45.24], [-4.46, 0.16, 43.13], [-6.35, 4.03, 43.01], [-6.34, 2.74, 41.05], [-4.46, 1.4, 41.1], [-4.46, 0.15, 39.12], [-6.34, 4.03, 39.12], [-6.34, 2.76, 37.16], [-4.46, 1.43, 37.16], [-4.46, 0.15, 35.2], [-6.34, 4.03, 35.2], [-6.34, 2.76, 33.24], [-4.46, 1.43, 33.24], [-4.44, 0.15, 31.3], [-6.34, 4.06, 31.27], [-6.33, 2.79, 29.29], [-4.45, 1.47, 29.38], [-4.52, 0.12, 27.53], [-6.35, 3.91, 27.24], [-10.13, 2.38, 44.62], [-8.24, 1.24, 45.24], [-8.23, 0.16, 43.13], [-10.12, 4.03, 43.01], [-10.12, 2.74, 41.05], [-8.23, 1.4, 41.1], [-8.23, 0.15, 39.12], [-10.12, 4.03, 39.12], [-10.12, 2.76, 37.16], [-8.23, 1.43, 37.16], [-8.23, 0.15, 35.2], [-10.12, 4.03, 35.2], [-10.12, 2.76, 33.24], [-8.23, 1.43, 33.24], [-8.25, 0.16, 31.3], [-10.12, 3.99, 31.23], [-10.13, 2.8, 29.16], [-8.23, 1.5, 29.39], [-8.16, 0.13, 27.55], [-10.06, 4.07, 27.14]], "largest_force_eV_per_A": 0.074}, "run_times": ["structure search with the learned potential PET-MAD and D3 (224 atoms): 487 s on 16 vCPUs (AMD EPYC).", "r²SCAN+rVV10 potentials and edges of a bulk crystal in our DFT code, 2 runs (2 to 24 atoms): 3 to 12 s each on 16 vCPUs (AMD EPYC, Intel Xeon).", "HSE06 band edges of a bulk crystal in our DFT code (24 atoms): 25 s on 60 vCPUs (AMD EPYC).", "HSE06 band edges of a bulk crystal in our DFT code (2 atoms): 8 s on 16 vCPUs (Intel Xeon).", "r²SCAN+rVV10 relaxation of a slab in our DFT code, 3 runs (80 to 224 atoms): 104 to 1,784 s each on 16 vCPUs (AMD EPYC, Intel Xeon).", "r²SCAN+rVV10 single point of a slab in our DFT code, 3 runs (80 to 224 atoms): 33 to 340 s each on 16 vCPUs (AMD EPYC)."]}